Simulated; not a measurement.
{"material": "P6₃/mmc InSe(0001) on Pnma SrY₂O₄(001)", "family": "junctions of semiconductors and insulators", "design": {"substrate": "SrY2O4", "film": "InSe", "fit": 1}, "method": "One abrupt interface between two stoichiometric slabs in vacuum, at 0 K, with the film strained to the substrate. Indices are on the axes of each space group's standard setting. Each crystal was relaxed beforehand in r²SCAN+rVV10 in VASP. The learned potential PET-MAD ranked its faces and endings, and with D3 chose the arrangement, and but for magnetic metals and some other magnets set the film's thinning and inner displacements and each slab's far face, which DFT holds as they are. r²SCAN+rVV10 in our DFT code (PAW, 480 eV, dipole correction) relaxed up to 6 Å on each side of the interface, and the same atoms of each slab alone, for up to three pairs of endings. The values are those of the pair with the highest work of separation less the cost of its two cuts, which is the potential's less what the bare slabs gain in DFT. Band edges are those of the unstrained bulk crystals in HSE06, plus any spin–orbit shift from r²SCAN in VASP, lined up by the atoms' potentials in each slab's middle, and followed to the interface along any field there.", "check_against_measurements": {"summary": "The valence offsets were compared with published measurements on 103 pairs, whatever face was measured, and the conduction offsets on 40, many of them derived from measured gaps. They were 0.91 and 0.93 eV off (root mean square). Half of the valence offsets were within 0.38 eV, but 19 missed by over 1 eV, and the worst by 3.9 eV. Sorted afterwards, those with a face that is said to be made neutral by a partly filled plane, or with a warning of a field, did no better than predicting no change, and those with a gap of over 6 eV were about 1.2 eV off. The work and the dipole are unchecked. About a fifth of the library was added after this comparison: most of its magnets, ordered alloys and semimetals, every crystal of over 24 atoms, and those with Pr, Nd or a noble gas.", "properties": {"valence offset": {"bar": "missed, with a mean error in a change of 0.92 eV, against a bar of 0.35 and 1.76 for predicting no change", "least_change_taken_as_resolved": "0.95 eV"}, "conduction offset": {"bar": "missed, with a mean error in a change of 0.70 eV, against a bar of 0.35 and 1.42 for predicting no change", "least_change_taken_as_resolved": "0.95 eV"}}}, "warnings": ["Only those faces of SrY₂O₄ that have small cells were tried, so it may have one of lower energy.", "Nothing tests how far the two crystals would react in time, or whether this interface could be grown. Other faces, endings or oxygen contents can give very different values."], "substrate": {"formula": "SrY2O4", "space_group": "Pnma", "lattice_lengths_A": [10.03, 3.404, 11.889], "face": "(001)", "cells_in_the_ending": 1, "outer_planes_before_relaxing": "O, O at 0.5 Å, Sr at 0.8 Å, Y₂ at 1.3 Å", "on_the_relaxed_bare_face": "each element's outermost atom lies at a depth of 0.0 Å for O, 0.8 Å for Sr and 0.9 Å for Y", "hse06_gap_eV": 5.3, "r2scan_rvv10_gap_without_spin_orbit_coupling_eV": 4.25, "spin_orbit_coupling_included": true, "bare_ionisation_energy_eV": 6.37, "bare_electron_affinity_eV": 1.06}, "film": {"formula": "InSe", "space_group": "P6_3/mmc", "lattice_lengths_A": [4.026, 4.026, 16.911], "face": "(0001)", "cells_in_the_ending": 1, "outer_planes_before_relaxing": "Se, In at 1.3 Å", "on_the_relaxed_bare_face": "each element's outermost atom lies at a depth of 0.0 Å for Se and 1.3 Å for In", "note": "The lattice lengths are the unstrained crystal's, and the bare levels the strained film's.", "hse06_gap_eV": 1.12, "r2scan_rvv10_gap_without_spin_orbit_coupling_eV": 0.81, "spin_orbit_coupling_included": true, "bare_ionisation_energy_eV": 5.67, "bare_electron_affinity_eV": 4.54}, "fit": "5 cells of InSe(0001) on 2 of SrY₂O₄(001), with [1-100] along [010], in 68.3 Å² and 172 atoms; the film is strained by −0.3% and −2.4% in the plane and +1.0% along its normal", "values": {"valence_offset_eV": 0.67, "conduction_offset_eV": -3.51, "work_of_separation_J_per_m2": 0.39, "shortest_distance_across_A": 2.95, "interface_dipole_eV": -0.03, "alignment": "straddling (type I), with the lower conduction edge in InSe and the higher valence edge in InSe"}, "standard_errors": {}, "definitions": {"valence_offset_eV": "The film's valence edge less the substrate's.", "conduction_offset_eV": "The film's conduction edge less the substrate's.", "work_of_separation_J_per_m2": "The energy to part the interface into two relaxed slabs, with the film still strained.", "shortest_distance_across_A": "The shortest distance between an atom of the substrate and one of the film.", "interface_dipole_eV": "How far joining raises the film's levels against the substrate's, from where a common vacuum level puts them."}, "search": ["the learned potential PET-MAD, with D3's dispersion, relaxed 32 placings, and has a work of separation of 0.54 J/m² for this one", "SrY₂O₄ ends, before relaxing and in one cell of its face, in O, O at 0.5 Å, Sr at 0.8 Å, Y₂ at 1.3 Å", "InSe ends, before relaxing and in one cell of its face, in Se, In at 1.3 Å"], "other_endings": [], "bonding": "shortest distance across 2.95 Å (Se–O, the film's atom first); contacts within 1.17 times their covalent radii and 0.7 Å of both atoms' shortest: Se–Y 1.5 per nm² at 3.39 Å, Se–Sr 2.9 per nm² at 3.48–3.63 Å", "structure": {"cell_A": [[-6.808, 0.0, 0.0], [-3.404, -10.03, 0.0], [0.0, 0.0, 60.48]], "symbols": "O O Sr Y Y O O O O Y Y Sr O O O O Sr Y Y O O O O Y Y Sr O O O O Sr Y Y O O O O Y Y Sr O O O O Sr Y Y O O O O Y Y Sr O O O O Sr Y Y O O O O Y Y Sr O O O O Sr Y Y O O O O Y Y Sr O O O O Sr Y Y O O O O Y Y Sr O O O O Sr Y Y O O O O Y Y Sr O O Se In In Se Se In In Se Se In In Se Se In In Se Se In In Se Se In In Se Se In In Se Se In In Se Se In In Se Se In In Se Se In In Se Se In In Se Se In In Se Se In In Se Se In In Se", "substrate_atoms": 112, "positions_from_the_learned_potential_A": [[-2.55, -0.32, 6.58], [-4.25, -7.22, 7.17], [-5.96, -2.51, 7.34], [-5.96, -6.04, 7.72], [-4.25, -9.41, 7.51], [-4.26, -4.36, 7.82], [-4.26, -1.49, 8.84], [-5.96, -8.84, 9.2], [-5.96, -5.77, 9.87], [-5.96, -0.79, 10.27], [-4.26, -4.23, 10.26], [-4.26, -7.63, 10.66], [-5.96, -2.95, 11.07], [-4.25, -0.15, 11.51], [-4.25, -5.16, 12.31], [-5.96, -7.91, 12.79], [-4.25, -2.53, 13.1], [-4.25, -9.25, 13.55], [-5.96, -5.79, 13.56], [-5.96, -0.75, 13.96], [-5.96, -3.75, 14.65], [-4.25, -6.28, 15.11], [-4.25, -9.28, 15.8], [-4.25, -4.24, 16.19], [-5.96, -0.78, 16.21], [-5.96, -7.5, 16.66], [-4.25, -2.12, 16.97], [-5.96, -4.87, 17.45], [-5.96, -9.88, 18.25], [-4.25, -7.14, 18.74], [-5.96, -2.48, 19.04], [-5.96, -5.79, 19.49], [-4.25, -9.26, 19.51], [-4.25, -4.26, 19.9], [-4.25, -1.27, 20.59], [-5.96, -8.76, 21.06], [-5.96, -5.77, 21.75], [-5.96, -0.77, 22.14], [-4.25, -4.24, 22.15], [-4.25, -7.55, 22.61], [-5.96, -2.89, 22.91], [-4.25, -0.15, 23.4], [-4.26, -5.24, 24.11], [-5.96, -7.97, 24.6], [-4.25, -2.56, 25.08], [-4.26, -9.2, 25.45], [-5.97, -5.82, 25.38], [-5.96, -0.71, 25.85], [-5.99, -3.85, 26.38], [-4.27, -6.47, 26.84], [-4.24, -9.28, 27.82], [-4.28, -4.35, 28.04], [-5.94, -0.9, 28.01], [-5.98, -7.44, 28.47], [-4.23, -2.17, 28.22], [-5.99, -5.18, 29.05], [-5.96, -0.32, 6.58], [-7.66, -7.22, 7.17], [-2.55, -2.51, 7.34], [-2.55, -6.04, 7.72], [-7.66, -9.41, 7.51], [-7.66, -4.36, 7.82], [-0.85, -1.49, 8.84], [-9.36, -8.84, 9.2], [-2.55, -5.77, 9.87], [-2.55, -0.79, 10.27], [-7.66, -4.23, 10.26], [-7.66, -7.63, 10.66], [-2.55, -2.95, 11.07], [-0.85, -0.15, 11.51], [-7.66, -5.16, 12.31], [-9.36, -7.91, 12.79], [-7.66, -2.53, 13.1], [-7.66, -9.25, 13.55], [-2.55, -5.79, 13.56], [-2.55, -0.75, 13.96], [-2.55, -3.75, 14.65], [-7.66, -6.28, 15.11], [-7.66, -9.28, 15.8], [-7.66, -4.24, 16.19], [-2.55, -0.78, 16.21], [-2.55, -7.5, 16.66], [-0.85, -2.12, 16.97], [-2.55, -4.87, 17.45], [-9.36, -9.88, 18.25], [-7.66, -7.14, 18.74], [-2.55, -2.48, 19.04], [-2.55, -5.79, 19.49], [-7.66, -9.26, 19.51], [-7.66, -4.26, 19.9], [-0.85, -1.27, 20.59], [-9.36, -8.76, 21.06], [-2.55, -5.77, 21.75], [-2.55, -0.77, 22.14], [-7.66, -4.24, 22.15], [-7.66, -7.55, 22.61], [-2.55, -2.89, 22.91], [-0.85, -0.15, 23.4], [-7.66, -5.26, 24.1], [-9.36, -7.97, 24.61], [-7.66, -2.55, 25.02], [-7.66, -9.22, 25.45], [-2.55, -5.83, 25.37], [-2.54, -0.71, 25.86], [-2.54, -3.85, 26.38], [-7.66, -6.49, 26.85], [-7.65, -9.31, 27.87], [-7.69, -4.32, 28.07], [-2.54, -0.88, 28.02], [-2.56, -7.46, 28.43], [-0.84, -2.15, 28.43], [-2.59, -5.22, 29.05], [-1.16, -0.07, 53.9], [-6.85, -2.07, 52.6], [-6.85, -2.07, 49.81], [-1.16, -0.06, 48.51], [-6.86, -2.07, 45.36], [-1.17, -0.06, 44.06], [-1.16, -0.07, 41.27], [-6.86, -2.07, 39.97], [-1.16, -0.07, 36.82], [-6.86, -2.07, 35.54], [-6.84, -2.09, 32.76], [-1.16, -0.07, 31.39], [-4.56, -2.07, 53.9], [-3.45, -4.08, 52.6], [-3.45, -4.08, 49.81], [-4.56, -2.07, 48.51], [-3.45, -4.08, 45.36], [-4.57, -2.07, 44.06], [-4.57, -2.07, 41.27], [-3.45, -4.08, 39.97], [-4.56, -2.07, 36.82], [-3.45, -4.08, 35.52], [-3.43, -4.1, 32.71], [-4.58, -2.07, 31.41], [-4.56, -6.09, 53.9], [-3.45, -8.09, 52.6], [-3.45, -8.09, 49.81], [-4.56, -6.08, 48.51], [-3.45, -8.09, 45.36], [-4.57, -6.08, 44.06], [-4.57, -6.08, 41.27], [-3.45, -8.09, 39.97], [-4.56, -6.09, 36.82], [-3.44, -8.1, 35.56], [-3.47, -8.11, 32.79], [-4.55, -6.16, 31.45], [-7.97, -4.08, 53.9], [-6.85, -6.09, 52.6], [-6.85, -6.08, 49.81], [-7.97, -4.08, 48.51], [-6.86, -6.08, 45.36], [-7.97, -4.08, 44.06], [-7.97, -4.08, 41.27], [-6.86, -6.08, 39.97], [-7.97, -4.08, 36.82], [-6.85, -6.09, 35.54], [-6.84, -6.04, 32.74], [-7.95, -4.05, 31.44], [-7.97, -8.09, 53.9], [-3.45, -0.07, 52.6], [-3.45, -0.06, 49.81], [-7.97, -8.09, 48.51], [-3.45, -0.06, 45.36], [-7.97, -8.09, 44.06], [-7.97, -8.09, 41.27], [-3.45, -0.06, 39.97], [-7.97, -8.09, 36.82], [-3.45, -0.06, 35.54], [-3.44, -0.11, 32.74], [-7.97, -8.1, 31.44]], "relaxed_positions_A": [[-2.55, -0.32, 6.58], [-4.25, -7.22, 7.17], [-5.96, -2.51, 7.34], [-5.96, -6.04, 7.72], [-4.25, -9.41, 7.51], [-4.26, -4.36, 7.82], [-4.26, -1.49, 8.84], [-5.96, -8.84, 9.2], [-5.96, -5.77, 9.87], [-5.96, -0.79, 10.27], [-4.26, -4.23, 10.26], [-4.26, -7.63, 10.66], [-5.96, -2.95, 11.07], [-4.25, -0.15, 11.51], [-4.25, -5.16, 12.31], [-5.96, -7.91, 12.79], [-4.25, -2.53, 13.1], [-4.25, -9.25, 13.55], [-5.96, -5.79, 13.56], [-5.96, -0.75, 13.96], [-5.96, -3.75, 14.65], [-4.25, -6.28, 15.11], [-4.25, -9.28, 15.8], [-4.25, -4.24, 16.19], [-5.96, -0.78, 16.21], [-5.96, -7.5, 16.66], [-4.25, -2.12, 16.97], [-5.96, -4.87, 17.45], [-5.96, -9.88, 18.25], [-4.25, -7.14, 18.74], [-5.96, -2.48, 19.04], [-5.96, -5.79, 19.49], [-4.25, -9.26, 19.51], [-4.25, -4.26, 19.9], [-4.25, -1.27, 20.59], [-5.96, -8.76, 21.06], [-5.96, -5.77, 21.75], [-5.96, -0.77, 22.14], [-4.25, -4.24, 22.15], [-4.25, -7.55, 22.61], [-5.96, -2.89, 22.91], [-4.25, -0.15, 23.4], [-4.26, -5.21, 24.14], [-5.96, -7.96, 24.65], [-4.26, -2.57, 25.03], [-4.26, -9.24, 25.44], [-5.97, -5.81, 25.39], [-5.96, -0.74, 25.85], [-5.98, -3.83, 26.44], [-4.27, -6.43, 26.88], [-4.25, -9.3, 27.83], [-4.27, -4.34, 28.07], [-5.96, -0.93, 28.0], [-5.97, -7.45, 28.41], [-4.25, -2.17, 28.37], [-5.98, -5.2, 29.11], [-5.96, -0.32, 6.58], [-7.66, -7.22, 7.17], [-2.55, -2.51, 7.34], [-2.55, -6.04, 7.72], [-7.66, -9.41, 7.51], [-7.66, -4.36, 7.82], [-0.85, -1.49, 8.84], [-9.36, -8.84, 9.2], [-2.55, -5.77, 9.87], [-2.55, -0.79, 10.27], [-7.66, -4.23, 10.26], [-7.66, -7.63, 10.66], [-2.55, -2.95, 11.07], [-0.85, -0.15, 11.51], [-7.66, -5.16, 12.31], [-9.36, -7.91, 12.79], [-7.66, -2.53, 13.1], [-7.66, -9.25, 13.55], [-2.55, -5.79, 13.56], [-2.55, -0.75, 13.96], [-2.55, -3.75, 14.65], [-7.66, -6.28, 15.11], [-7.66, -9.28, 15.8], [-7.66, -4.24, 16.19], [-2.55, -0.78, 16.21], [-2.55, -7.5, 16.66], [-0.85, -2.12, 16.97], [-2.55, -4.87, 17.45], [-9.36, -9.88, 18.25], [-7.66, -7.14, 18.74], [-2.55, -2.48, 19.04], [-2.55, -5.79, 19.49], [-7.66, -9.26, 19.51], [-7.66, -4.26, 19.9], [-0.85, -1.27, 20.59], [-9.36, -8.76, 21.06], [-2.55, -5.77, 21.75], [-2.55, -0.77, 22.14], [-7.66, -4.24, 22.15], [-7.66, -7.55, 22.61], [-2.55, -2.89, 22.91], [-0.85, -0.15, 23.4], [-7.67, -5.22, 24.14], [-9.36, -7.96, 24.66], [-7.66, -2.57, 25.0], [-7.66, -9.24, 25.44], [-2.56, -5.81, 25.39], [-2.55, -0.74, 25.85], [-2.55, -3.83, 26.44], [-7.67, -6.44, 26.88], [-7.66, -9.32, 27.85], [-7.68, -4.32, 28.1], [-2.54, -0.92, 28.0], [-2.56, -7.46, 28.4], [-0.85, -2.15, 28.5], [-2.58, -5.22, 29.11], [-1.12, -0.1, 53.94], [-6.81, -2.1, 52.65], [-6.81, -2.1, 49.85], [-1.12, -0.09, 48.56], [-6.81, -2.1, 45.41], [-1.12, -0.09, 44.11], [-1.12, -0.09, 41.32], [-6.81, -2.1, 40.02], [-1.12, -0.1, 36.87], [-6.81, -2.1, 35.58], [-6.81, -2.12, 32.8], [-1.11, -0.09, 31.48], [-4.52, -2.1, 53.94], [-3.4, -4.11, 52.65], [-3.4, -4.11, 49.85], [-4.52, -2.1, 48.56], [-3.41, -4.1, 45.41], [-4.53, -2.1, 44.11], [-4.53, -2.1, 41.32], [-3.41, -4.11, 40.02], [-4.52, -2.1, 36.87], [-3.41, -4.11, 35.55], [-3.37, -4.13, 32.75], [-4.53, -2.1, 31.5], [-4.52, -6.12, 53.94], [-3.4, -8.12, 52.65], [-3.4, -8.12, 49.85], [-4.52, -6.11, 48.56], [-3.41, -8.12, 45.41], [-4.53, -6.11, 44.11], [-4.53, -6.11, 41.32], [-3.41, -8.12, 40.02], [-4.52, -6.11, 36.87], [-3.4, -8.13, 35.6], [-3.43, -8.11, 32.84], [-4.5, -6.16, 31.47], [-7.92, -4.11, 53.94], [-6.81, -6.11, 52.65], [-6.81, -6.11, 49.85], [-7.92, -4.11, 48.56], [-6.81, -6.11, 45.41], [-7.93, -4.1, 44.11], [-7.93, -4.11, 41.32], [-6.81, -6.11, 40.02], [-7.93, -4.11, 36.87], [-6.81, -6.11, 35.56], [-6.79, -6.07, 32.76], [-7.91, -4.08, 31.47], [-7.92, -8.12, 53.94], [-3.4, -0.1, 52.65], [-3.4, -0.09, 49.85], [-7.92, -8.12, 48.56], [-3.41, -0.09, 45.41], [-7.93, -8.12, 44.11], [-7.93, -8.12, 41.32], [-3.41, -0.09, 40.02], [-7.93, -8.12, 36.87], [-3.41, -0.09, 35.58], [-3.41, -0.12, 32.8], [-7.93, -8.12, 31.5]], "largest_force_eV_per_A": 0.079}, "run_times": ["structure search with the learned potential PET-MAD and D3 (172 atoms): 198 s on 16 vCPUs (AMD EPYC).", "r²SCAN+rVV10 potentials and edges of a bulk crystal in our DFT code, 2 runs (8 to 28 atoms): 8 to 9 s each on 16 vCPUs (AMD EPYC, Intel Xeon).", "HSE06 band edges of a bulk crystal in our DFT code (28 atoms): 7 s on 60 vCPUs (AMD EPYC).", "HSE06 band edges of a bulk crystal in our DFT code (8 atoms): 14 s on 16 vCPUs (Intel Xeon).", "r²SCAN+rVV10 relaxation of a slab in our DFT code, 3 runs (60 to 172 atoms): 77 to 2,413 s each on 16 vCPUs (AMD EPYC, Intel Xeon).", "r²SCAN+rVV10 single point of a slab in our DFT code, 3 runs (60 to 172 atoms): 67 to 647 s each on 16 vCPUs (Intel Xeon)."]}